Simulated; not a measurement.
{"series": "Ordered monolayers: R–SH → RS* + ½ H₂; bare Pt(111); 2.50 molecules per nm²", "what_changes": "the tail", "about": "These values are gathered from the members' own records, and the series may have further members that aren't given here. A pair of members is compared in the methods that have both. The methods disagree on it if two put it in opposite orders, each by more than any stated margin, and it's otherwise too close to tell if one is within that margin. Signs are counted likewise. A percentage is null where the mean size is within the margin. Agreement between methods doesn't show that they're right.", "quantities": [{"quantity": "the energy of the equation, per molecule, in eV", "methods_and_checks": ["Plane-wave PAW DFT in VASP 6.6.1, at 0 K with no vibrations. rev-vdW-DF2 relaxed the structures, and r²SCAN+rVV10, optB88-vdW and BEEF-vdW are single points on those. These calculations missed our marks against measured monolayers, as their changes of work function are off by 69 to 87%, mostly too negative, and their energies are unchecked. A second, harder search of 55 random layers found a packing over 0.1 eV lower for 3 of them, by up to 0.3 eV (16%). It moved their changes of work function, which depend strongly on the packing, by about 0.14 eV (12%) on average, and by up to 1.6 eV."], "members": [{"member": "R = 1H,1H,2H,2H-perfluorohexyl", "rev-vdW-DF2": -2.11, "r²SCAN+rVV10": -2.41, "optB88-vdW": -2.31, "BEEF-vdW": -1.62}, {"member": "R = 1H,1H,2H,2H-perfluorodecyl", "rev-vdW-DF2": -2.34, "r²SCAN+rVV10": -2.72, "optB88-vdW": -2.73, "BEEF-vdW": -1.99}], "agreement": {"margin": 0.1, "all methods": {"on_each_member's_sign": {"agree": 2, "disagree": 0}, "on_each_pair's_order": {"agree": 1, "disagree": 0}}, "r²SCAN+rVV10 against rev-vdW-DF2": {"on_each_member's_sign": {"agree": 2, "disagree": 0}, "on_each_pair's_order": {"agree": 1, "disagree": 0}, "mean_difference": -0.34, "mean_absolute_difference_as_percent_of_the_mean_size": 15.3, "mean_absolute_difference_in_changes_between_members_as_percent_of_their_mean_size": 34.8}, "optB88-vdW against rev-vdW-DF2": {"on_each_member's_sign": {"agree": 2, "disagree": 0}, "on_each_pair's_order": {"agree": 1, "disagree": 0}, "mean_difference": -0.295, "mean_absolute_difference_as_percent_of_the_mean_size": 13.3, "mean_absolute_difference_in_changes_between_members_as_percent_of_their_mean_size": 82.6}, "BEEF-vdW against rev-vdW-DF2": {"on_each_member's_sign": {"agree": 2, "disagree": 0}, "on_each_pair's_order": {"agree": 1, "disagree": 0}, "mean_difference": 0.42, "mean_absolute_difference_as_percent_of_the_mean_size": 18.9, "mean_absolute_difference_in_changes_between_members_as_percent_of_their_mean_size": 60.9}}}, {"quantity": "the change of work function, in eV", "methods_and_checks": ["Plane-wave PAW DFT in VASP 6.6.1, at 0 K with no vibrations. rev-vdW-DF2 relaxed the structures, and r²SCAN+rVV10, optB88-vdW and BEEF-vdW are single points on those. These calculations missed our marks against measured monolayers, as their changes of work function are off by 69 to 87%, mostly too negative, and their energies are unchecked. A second, harder search of 55 random layers found a packing over 0.1 eV lower for 3 of them, by up to 0.3 eV (16%). It moved their changes of work function, which depend strongly on the packing, by about 0.14 eV (12%) on average, and by up to 1.6 eV."], "members": [{"member": "R = 1H,1H,2H,2H-perfluorohexyl", "rev-vdW-DF2": -0.75, "r²SCAN+rVV10": -0.72, "optB88-vdW": -0.72, "BEEF-vdW": -0.62}, {"member": "R = 1H,1H,2H,2H-perfluorodecyl", "rev-vdW-DF2": -0.75, "r²SCAN+rVV10": -0.72, "optB88-vdW": -0.72, "BEEF-vdW": -0.62}], "agreement": {"margin": 0.3, "all methods": {"on_each_member's_sign": {"agree": 2, "disagree": 0}, "on_each_pair's_order": {"agree": 0, "disagree": 0, "too_close_to_tell": 1}}, "r²SCAN+rVV10 against rev-vdW-DF2": {"on_each_member's_sign": {"agree": 2, "disagree": 0}, "on_each_pair's_order": {"agree": 0, "disagree": 0, "too_close_to_tell": 1}, "mean_difference": 0.03, "mean_absolute_difference_as_percent_of_the_mean_size": 4.0, "mean_absolute_difference_in_changes_between_members_as_percent_of_their_mean_size": null}, "optB88-vdW against rev-vdW-DF2": {"on_each_member's_sign": {"agree": 2, "disagree": 0}, "on_each_pair's_order": {"agree": 0, "disagree": 0, "too_close_to_tell": 1}, "mean_difference": 0.03, "mean_absolute_difference_as_percent_of_the_mean_size": 4.0, "mean_absolute_difference_in_changes_between_members_as_percent_of_their_mean_size": null}, "BEEF-vdW against rev-vdW-DF2": {"on_each_member's_sign": {"agree": 2, "disagree": 0}, "on_each_pair's_order": {"agree": 0, "disagree": 0, "too_close_to_tell": 1}, "mean_difference": 0.13, "mean_absolute_difference_as_percent_of_the_mean_size": 17.3, "mean_absolute_difference_in_changes_between_members_as_percent_of_their_mean_size": null}}}]}